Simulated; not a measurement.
{"material": "F-43m BP(110) on P4₂/mnm NiF₂(100)", "family": "junctions of semiconductors and insulators", "design": {"substrate": "NiF2", "film": "BP", "fit": 1}, "method": "One abrupt interface between two stoichiometric slabs in vacuum, at 0 K, with the film strained to the substrate. Indices are on the axes of each space group's standard setting. Each crystal was relaxed beforehand in r²SCAN+rVV10 in VASP. The learned potential PET-MAD ranked its faces and endings, and with D3 chose the arrangement, and but for magnetic metals and some other magnets set the film's thinning and inner displacements and each slab's far face, which DFT holds as they are. r²SCAN+rVV10 in our DFT code (PAW, 480 eV, dipole correction) relaxed up to 6 Å on each side of the interface, and the same atoms of each slab alone, for up to three pairs of endings. The values are those of the pair with the highest work of separation less the cost of its two cuts, which is the potential's less what the bare slabs gain in DFT. Band edges are those of the unstrained bulk crystals in HSE06, plus any spin–orbit shift from r²SCAN in VASP, lined up by the atoms' potentials in each slab's middle, and followed to the interface along any field there.", "check_against_measurements": {"summary": "The valence offsets were compared with published measurements on 103 pairs, whatever face was measured, and the conduction offsets on 40, many of them derived from measured gaps. They were 0.91 and 0.93 eV off (root mean square). Half of the valence offsets were within 0.38 eV, but 19 missed by over 1 eV, and the worst by 3.9 eV. Sorted afterwards, those with a face that is said to be made neutral by a partly filled plane, or with a warning of a field, did no better than predicting no change, and those with a gap of over 6 eV were about 1.2 eV off. The work and the dipole are unchecked. About a fifth of the library was added after this comparison: most of its magnets, ordered alloys and semimetals, every crystal of over 24 atoms, and those with Pr, Nd or a noble gas.", "properties": {"valence offset": {"bar": "missed, with a mean error in a change of 0.92 eV, against a bar of 0.35 and 1.76 for predicting no change", "least_change_taken_as_resolved": "0.95 eV"}, "conduction offset": {"bar": "missed, with a mean error in a change of 0.70 eV, against a bar of 0.35 and 1.42 for predicting no change", "least_change_taken_as_resolved": "0.95 eV"}}}, "known_limit": "Our DFT code often warns that a k-mesh, which is shifted off Γ, lacks the crystal's symmetry. For 107 bulk crystals with that warning, the HSE06 gaps were within 0.1 eV of VASP's. Its effect on the slabs is untested.", "warnings": ["HSE06 can miss a magnet's gap by over 1 eV. It makes those of iron(III)'s and chromium(III)'s oxides too wide, and those of manganese(II)'s compounds too narrow.", "Nothing tests how far the two crystals would react in time, or whether this interface could be grown. Other faces, endings or oxygen contents can give very different values."], "substrate": {"formula": "NiF2", "space_group": "P4_2/mnm", "lattice_lengths_A": [4.618, 4.618, 3.058], "face": "(100)", "cells_in_the_ending": 1, "outer_planes_before_relaxing": "F, Ni at 0.9 Å, F at 1.8 Å, F at 2.3 Å", "on_the_relaxed_bare_face": "each element's outermost atom lies at a depth of 0.0 Å for F and 0.9 Å for Ni", "space_group_note": "The group is that without the spins. The cell was relaxed in a magnetic order of lower symmetry.", "hse06_gap_eV": 5.99, "r2scan_rvv10_gap_without_spin_orbit_coupling_eV": 3.04, "spin_orbit_coupling_included": false, "bare_ionisation_energy_eV": 9.45, "bare_electron_affinity_eV": 3.46}, "film": {"formula": "BP", "space_group": "F-43m", "lattice_lengths_A": [4.527, 4.527, 4.527], "face": "(110)", "cells_in_the_ending": 1, "outer_planes_before_relaxing": "BP, BP at 1.6 Å", "on_the_relaxed_bare_face": "each element's outermost atom lies at a depth of 0.0 Å for P and 0.5 Å for B", "note": "The lattice lengths are the unstrained crystal's, and the bare levels the strained film's.", "hse06_gap_eV": 1.95, "r2scan_rvv10_gap_without_spin_orbit_coupling_eV": 1.38, "spin_orbit_coupling_included": false, "bare_ionisation_energy_eV": 5.95, "bare_electron_affinity_eV": 4.0}, "fit": "1 cell of BP(110) on 1 of NiF₂(100), with [1-10] along [001], in 14.1 Å² and 52 atoms; the film is strained by +2.0% and −4.5% in the plane and +0.0% along its normal", "values": {"valence_offset_eV": 3.37, "conduction_offset_eV": -0.67, "work_of_separation_J_per_m2": 2.47, "shortest_distance_across_A": 1.52, "interface_dipole_eV": -0.13, "alignment": "straddling (type I), with the lower conduction edge in BP and the higher valence edge in BP"}, "standard_errors": {}, "definitions": {"valence_offset_eV": "The film's valence edge less the substrate's.", "conduction_offset_eV": "The film's conduction edge less the substrate's.", "work_of_separation_J_per_m2": "The energy to part the interface into two relaxed slabs, with the film still strained.", "shortest_distance_across_A": "The shortest distance between an atom of the substrate and one of the film.", "interface_dipole_eV": "How far joining raises the film's levels against the substrate's, from where a common vacuum level puts them."}, "search": ["the learned potential PET-MAD, with D3's dispersion, relaxed 32 placings, and has a work of separation of 1.53 J/m² for this one", "NiF₂ ends, before relaxing and in one cell of its face, in F, Ni at 0.9 Å, F at 1.8 Å, F at 2.3 Å", "BP ends, before relaxing and in one cell of its face, in BP, BP at 1.6 Å", "the potential has no spin, and was given Mg in place of Ni"], "other_endings": [], "bonding": "shortest distance across 1.52 Å (B–F, the film's atom first); contacts within 1.17 times their covalent radii and 0.7 Å of both atoms' shortest: B–F 7.1 per nm² at 1.52 Å, P–Ni 7.1 per nm² at 2.34 Å", "magnetism": ["bulk NiF₂ is antiferromagnetic, with 1.7 µB on Ni, which came lowest from 7 collinear starts in VASP's r²SCAN before it was relaxed, by 14 meV for each magnetic atom; longer and non-collinear orders weren't tried, and the real crystal's may differ", "in our DFT code's spheres, which differ from VASP's, its magnetic atoms nearest the interface have 1.6 µB on Ni, against 1.7 µB on Ni at the bare face; inside the slab they have 1.7 µB on Ni", "NiF₂'s cells are counted as magnetic ones, and its slab's moments needn't cancel", "with spins started as in the bulk, the joined cell has 0.0 µB, and its parts 0.0"], "moments_of_the_structures_atoms_bohr_magnetons": [-0.09, -1.67, -0.02, 0.02, 1.69, 0.04, -0.04, -1.7, -0.04, 0.04, 1.7, 0.04, -0.04, -1.7, -0.03, 0.03, 1.7, 0.03, -0.04, -1.7, -0.05, 0.05, 1.59, 0.06, 0.0, -0.0, 0.0, 0.0, 0.0, 0.0, -0.0, 0.0, 0.0, 0.0, -0.0, 0.0, 0.0, 0.0, -0.0, 0.0, 0.0, 0.0, 0.0, 0.0, 0.0, 0.0, 0.0, 0.01, 0.0, 0.01, 0.0, 0.04], "structure": {"cell_A": [[3.058, 0.0, 0.0], [0.0, 4.618, 0.0], [0.0, 0.0, 53.76]], "symbols": "F Ni F F Ni F F Ni F F Ni F F Ni F F Ni F F Ni F F Ni F B P B P B P B P B P B P B P B P B P B P B P B P B P B P", "substrate_atoms": 24, "positions_from_the_learned_potential_A": [[3.06, 1.66, 6.82], [1.53, 2.25, 7.79], [3.06, 3.32, 8.64], [1.53, 0.94, 9.23], [3.06, 0.0, 10.11], [1.53, 3.7, 11.0], [0.0, 1.39, 11.51], [1.53, 2.31, 12.4], [0.0, 3.22, 13.31], [1.53, 0.91, 13.8], [0.0, 4.62, 14.71], [1.53, 3.71, 15.62], [0.0, 1.4, 16.11], [1.53, 2.31, 17.02], [0.0, 3.22, 17.93], [1.53, 0.91, 18.42], [0.0, 0.0, 19.33], [1.53, 3.73, 20.27], [0.0, 1.4, 20.73], [1.53, 2.31, 21.6], [0.0, 3.18, 22.57], [1.53, 0.87, 22.99], [3.06, 0.03, 23.89], [1.53, 3.56, 24.78], [0.01, 0.19, 46.46], [1.54, 3.83, 46.94], [1.54, 2.75, 45.23], [0.01, 1.6, 45.21], [0.01, 0.44, 43.6], [1.53, 3.88, 43.61], [1.53, 2.75, 42.01], [0.0, 1.57, 42.01], [0.0, 0.44, 40.41], [1.53, 3.88, 40.41], [1.53, 2.75, 38.81], [0.0, 1.57, 38.81], [0.0, 0.44, 37.21], [1.53, 3.88, 37.21], [1.53, 2.75, 35.61], [0.0, 1.57, 35.61], [0.0, 0.44, 34.01], [1.53, 3.88, 34.01], [1.53, 2.75, 32.41], [0.0, 1.57, 32.41], [0.0, 0.44, 30.81], [1.53, 3.88, 30.81], [1.53, 2.75, 29.21], [0.0, 1.58, 29.21], [0.0, 0.45, 27.61], [1.53, 3.9, 27.63], [1.53, 2.69, 26.09], [0.0, 1.53, 25.98]], "relaxed_positions_A": [[3.06, 1.66, 6.82], [1.53, 2.25, 7.79], [3.06, 3.32, 8.64], [1.53, 0.94, 9.23], [3.06, 0.0, 10.11], [1.53, 3.7, 11.0], [0.0, 1.39, 11.51], [1.53, 2.31, 12.4], [0.0, 3.22, 13.31], [1.53, 0.91, 13.8], [0.0, 4.62, 14.71], [1.53, 3.71, 15.62], [0.0, 1.4, 16.11], [1.53, 2.31, 17.02], [0.0, 3.22, 17.93], [1.53, 0.91, 18.42], [0.0, 0.0, 19.33], [1.53, 3.72, 20.24], [0.0, 1.42, 20.74], [1.53, 2.35, 21.66], [0.0, 3.29, 22.56], [1.53, 0.95, 23.07], [3.06, 0.11, 24.03], [1.53, 3.49, 24.78], [0.01, 0.15, 46.45], [1.54, 3.79, 46.93], [1.54, 2.71, 45.21], [0.01, 1.56, 45.19], [0.0, 0.39, 43.58], [1.53, 3.83, 43.59], [1.53, 2.7, 41.99], [0.0, 1.53, 41.99], [0.0, 0.4, 40.39], [1.53, 3.84, 40.39], [1.53, 2.7, 38.79], [0.0, 1.53, 38.79], [0.0, 0.4, 37.19], [1.53, 3.84, 37.19], [1.53, 2.7, 35.59], [0.0, 1.53, 35.59], [0.0, 0.4, 33.99], [1.53, 3.84, 33.99], [1.53, 2.7, 32.39], [0.0, 1.53, 32.39], [0.0, 0.39, 30.79], [1.53, 3.84, 30.79], [1.53, 2.69, 29.19], [0.0, 1.52, 29.18], [0.0, 0.38, 27.58], [1.53, 3.83, 27.59], [1.53, 2.63, 26.03], [0.0, 1.46, 25.94]], "largest_force_eV_per_A": 0.077}, "run_times": ["structure search with the learned potential PET-MAD and D3 (52 atoms): 152 s on 16 vCPUs (AMD EPYC).", "r²SCAN+rVV10 potentials and edges of a bulk crystal in our DFT code, 2 runs (2 to 6 atoms): 6 s each on 16 vCPUs (AMD EPYC, Intel Xeon).", "HSE06 band edges of a bulk crystal in our DFT code, 2 runs (2 to 6 atoms): 7 to 16 s each on 16 vCPUs (Intel Xeon).", "r²SCAN+rVV10 relaxation of a slab in our DFT code, 3 runs (24 to 52 atoms): 22 to 255 s each on 16 vCPUs (Intel Xeon).", "r²SCAN+rVV10 single point of a slab in our DFT code, 3 runs (24 to 52 atoms): 16 to 161 s each on 16 vCPUs (Intel Xeon)."]}